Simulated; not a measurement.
{"formula": "RaSrGdBiO6", "space_group": "C2/c", "property": "magnetic ground state among collinear orders", "method": {"name": "r²SCAN", "program": "dft", "known_error": "On compounds whose moments are Gd's in our tests, it told rightly whether a magnet has a net moment or is an antiferromagnet in 74 of 88, and gave a net moment to 14 of the 68 antiferromagnets."}, "notes": ["The moments are spins alone, and a site's is that within a sphere whose radius is about 0.4 of its atom's shortest bond.", "The values with spin–orbit coupling rest on a further run, with no atom moved and the spins started along c. All the others leave it out.", "Nearly all the compounds of Ra from which the hull is built are copies of like elements' compounds, so a missing competing phase is likelier than usual.", "The gap in r²SCAN is typically 20 to 30% too narrow, by our tests."], "caution": "Some of these results are doubtful; see the notes after them.", "values": {"magnetic_order": "antiferromagnetic", "kind_of_order_is_decided_in_this_method": false, "net_moment_μB_per_formula_unit": 0.0, "site_moments_μB": {"Gd": [6.83, -6.83]}, "with_spin_orbit": {"sizes_of_spin_moments_μB": {"Gd": 6.79}}, "without_it_on_the_same_k_points": {"sizes_of_spin_moments_μB": {"Gd": 6.83}}, "list_of_orders": [{"order": "the ground state's order (spins opposed in 2/3 of the Gd–Gd pairs at 6.09 Å)", "energy_meV_per_magnetic_atom": -0.3}, {"order": "spins opposed in half of the Gd–Gd pairs at 6.09 Å", "energy_meV_per_magnetic_atom": -0.3}, {"order": "spins opposed in 1/3 of the Gd–Gd pairs at 6.09 Å", "energy_meV_per_magnetic_atom": -0.2}, {"order": "parallel spins", "energy_meV_per_magnetic_atom": 0}]}, "structure": {"cell": {"a": 8.595, "b": 8.636, "c": 8.617, "beta": 90.08}, "sites": [["Ra", "4e", 0, 0.5087, 0.25], ["Sr", "4e", 0, 0.0122, 0.25], ["Gd", "4c", 0.25, 0.25, 0], ["Bi", "4d", 0.25, 0.25, 0.5], ["O", "8f", 0.0104, 0.2136, 0.546], ["O", "8f", 0.2023, 0.2359, 0.2597], ["O", "8f", 0.2224, 0.4912, 0.4986]], "relaxed_in": "r²SCAN", "starting_structure": "a guess, made by putting other elements into another crystal's structure, with its cell estimated from like compounds, by learned potentials and a fit to DFT's volumes"}, "ground_state": {"method": "r²SCAN", "program": "dft", "energy_above_hull_meV_per_atom": 27}, "notes_on_the_results": {"notes": ["By their coarse meshes of k-points, the list's energies can be several meV off.", "The lowest orders that were compared lie within 1 meV per magnetic atom of each other, so in this method the crystal would order only below about 10 K, if at all, unless other pairs of spins couple more strongly.", "The crystal's relaxation began in space group P-1 with 20 atoms in the primitive cell, and ended within 0.03 Å of the higher symmetry of space group C2/c.", "The magnetic order is undecided, since the lowest states are too close to rank with confidence. One of them has a net moment of 7.0 μB per formula unit, and the values are for another. Spins are opposed in 2/3 of the Gd–Gd pairs at 6.09 Å and in none at 8.59 Å. The spins form alternating (001) layers, 4.3 Å apart. With its spins parallel, the net moment is 7.00 μB per formula unit, which counts the spin outside the spheres too.", "This is the lowest state found from eight collinear starts. The list's distances and energies, per Gd, are from rougher runs with fewer k-points, on the structure relaxed from parallel spins. With the two compared states relaxed and with the full k-points, this state lies 0.2 meV per Gd below parallel spins. The gap depends on the order: in r²SCAN and on the same k-points, another state, with a net moment of 7.0 μB per formula unit, has a gap that is 0.12 eV narrower. In the rougher runs, an opposed order at −0.3 meV per Gd has a gap in r²SCAN that is 0.19 eV wider than parallel spins'."]}}